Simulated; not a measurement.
{"series": "Adsorption of compounds of Al on Si(111), with one F on each top Si atom, beyond DFT", "what_changes": "the ligands", "about": "These values are gathered from the members' own records, and the series may have further members that aren't given here. A pair of members is compared in the methods that have both. The methods disagree on it if two put it in opposite orders, each by more than any stated margin, and it's otherwise too close to tell if one is within that margin. Signs are counted likewise. A percentage is null where the mean size is within the margin. Agreement between methods doesn't show that they're right.", "quantities": [{"quantity": "adsorption energy, in eV", "methods_and_checks": ["Plane-wave PAW DFT, with one adsorbate in a periodic slab's cell. A learned potential proposed the poses, r²SCAN+rVV10 relaxed the best, and the other functionals took its lowest structure, which they relaxed again on metals and left as it was elsewhere, so another form may be lower in them. Each value is for the lowest structure found in which the adsorbate stays whole, counted from the clean slab and the free adsorbate, and is negative for binding. A member that reacted in every start, or in effect in its lowest structure, is missing. Reactions weren't searched for and no barrier was calculated, so a member with no remark on a lower product may be only metastable too. Members can also differ in their cell, as each one's coverage shows, and unlike surfaces in their slab's thickness and in how fully they're ended. The methods beyond DFT are single points on r²SCAN+rVV10's structures. The RPA takes the whole slab and PBEsol's orbitals, and rSE adds renormalised single excitations. A CCSD(T)-corrected value is RPA+rSE's on the slab, or failing that r²SCAN+rVV10's, plus CCSD(T)'s difference from it on a capped cluster."], "members": [{"member": "AlCl3", "note": "0.9 per nm²; Al bonded to the surface's F at 1.98 Å; counted from the monomer, though its vapour can be largely dimers; in r²SCAN+rVV10 its class is unchecked against measurements; in CCSD(T) its class is unchecked against measurements", "CCSD(T)-corrected": -0.56, "RPA+rSE": -0.54, "RPA": -0.42, "r²SCAN+rVV10": -0.59, "rev-vdW-DF2": -0.46, "RPBE-D3": -0.36, "HSE06-D3": -0.64, "ωB97M-V": -0.59}, {"member": "AlMe2Cl", "note": "0.9 per nm²; Al bonded to the surface's F at 2.03 Å; counted from the monomer, though its vapour can be largely dimers; the search also met a lower product of a reaction, at -0.73 eV in r²SCAN+rVV10; in r²SCAN+rVV10 its class is unchecked against measurements; in CCSD(T) its class is unchecked against measurements", "CCSD(T)-corrected": -0.42, "RPA+rSE": -0.47, "RPA": -0.28, "r²SCAN+rVV10": -0.48, "rev-vdW-DF2": -0.39, "RPBE-D3": -0.24, "HSE06-D3": -0.49, "ωB97M-V": -0.51}, {"member": "AlMe3", "note": "0.9 per nm²; Al partly bonded to the surface's F at 2.37 Å; counted from the monomer, though its vapour can be largely dimers; in r²SCAN+rVV10 its class is unchecked against measurements; in CCSD(T) its class is unchecked against measurements", "CCSD(T)-corrected": -0.35, "RPA+rSE": -0.37, "RPA": -0.27, "r²SCAN+rVV10": -0.38, "rev-vdW-DF2": -0.33, "RPBE-D3": -0.29, "HSE06-D3": -0.43, "ωB97M-V": -0.39}], "agreement": {"margin": 0.05, "all methods": {"on_each_member's_sign": {"agree": 3, "disagree": 0}, "on_each_pair's_order": {"agree": 2, "disagree": 0, "too_close_to_tell": 1}}, "RPA+rSE against CCSD(T)-corrected": {"on_each_member's_sign": {"agree": 3, "disagree": 0}, "on_each_pair's_order": {"agree": 3, "disagree": 0}, "mean_difference": -0.0167, "mean_absolute_difference_as_percent_of_the_mean_size": 6.8, "mean_absolute_difference_in_changes_between_members_as_percent_of_their_mean_size": 33.3}, "RPA against CCSD(T)-corrected": {"on_each_member's_sign": {"agree": 3, "disagree": 0}, "on_each_pair's_order": {"agree": 2, "disagree": 0, "too_close_to_tell": 1}, "mean_difference": 0.12, "mean_absolute_difference_as_percent_of_the_mean_size": 27.1, "mean_absolute_difference_in_changes_between_members_as_percent_of_their_mean_size": 28.6}, "r²SCAN+rVV10 against CCSD(T)-corrected": {"on_each_member's_sign": {"agree": 3, "disagree": 0}, "on_each_pair's_order": {"agree": 3, "disagree": 0}, "mean_difference": -0.04, "mean_absolute_difference_as_percent_of_the_mean_size": 9.0, "mean_absolute_difference_in_changes_between_members_as_percent_of_their_mean_size": 14.3}, "rev-vdW-DF2 against CCSD(T)-corrected": {"on_each_member's_sign": {"agree": 3, "disagree": 0}, "on_each_pair's_order": {"agree": 3, "disagree": 0}, "mean_difference": 0.05, "mean_absolute_difference_as_percent_of_the_mean_size": 11.3, "mean_absolute_difference_in_changes_between_members_as_percent_of_their_mean_size": 38.1}, "RPBE-D3 against CCSD(T)-corrected": {"on_each_member's_sign": {"agree": 3, "disagree": 0}, "on_each_pair's_order": {"agree": 2, "disagree": 0, "too_close_to_tell": 1}, "mean_difference": 0.147, "mean_absolute_difference_as_percent_of_the_mean_size": 33.1, "mean_absolute_difference_in_changes_between_members_as_percent_of_their_mean_size": 66.7}, "HSE06-D3 against CCSD(T)-corrected": {"on_each_member's_sign": {"agree": 3, "disagree": 0}, "on_each_pair's_order": {"agree": 3, "disagree": 0}, "mean_difference": -0.0767, "mean_absolute_difference_as_percent_of_the_mean_size": 17.3, "mean_absolute_difference_in_changes_between_members_as_percent_of_their_mean_size": 4.8}, "ωB97M-V against CCSD(T)-corrected": {"on_each_member's_sign": {"agree": 3, "disagree": 0}, "on_each_pair's_order": {"agree": 3, "disagree": 0}, "mean_difference": -0.0533, "mean_absolute_difference_as_percent_of_the_mean_size": 12.0, "mean_absolute_difference_in_changes_between_members_as_percent_of_their_mean_size": 28.6}}}]}